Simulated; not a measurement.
{"what": "One Ar atom of 50 eV hits a rearranged form of amorphous SiO₂ with F, along the normal, as an ion from a plasma would", "aimed_at": "a point 0.1 Å from the highest Si atom", "series": "Other records change one of the energy, the projectile, the angle, the aim and the surface.", "method": "Born–Oppenheimer dynamics on r²SCAN forces from plane-wave PAW DFT in VASP, at a cutoff of 400 eV, with the PAW files O_GW_new, Si_GW, H_GW, F_GW_new and Ar_GW, the Γ point, Gaussian smearing of 0.08 eV and no dipole correction. Our script moved the atoms by velocity Verlet, with a varying time step. The slab was relaxed in r²SCAN, to forces of 0.12 eV/Å, and starts at rest, with no thermal or zero-point motion. The Ar arrives as a neutral atom with 50 eV far from the surface, and stands for an ion that has been neutralised on its way in. The atoms at the slab's back are on weak springs, with friction and a mass of at least 16 daltons, so that they take up the shock as a deep solid would. Atoms over 6.8 Å to the side of the first contact have a weaker friction, which takes up what would have spread sideways, unless the projectile has touched them or they're off their sites. Spin-polarised states are tried as atoms come loose. They're also tried every 70 steps while a bond is broken. If a trial's state is lower, and the atom or group that gains the moment is loose, that gets the difference back as motion, having been pulled back by too high a state. Otherwise the difference is lost. Whatever comes clear of the slab is taken out of the cell, and its energy is corrected for the rest of its way by calculating it and the slab apart. The run ends 60 fs after the last atom had 1 eV or was on its way out, or at a limit of time or steps. It goes on for up to 510 fs after the hardest collision while a halogen, or a projectile heavier than He, is driven in and most of the energy is potential, since it may then rebound. If a bond has changed, an atom other than H is over 2 Å from its place, or the slab has gained or lost an atom, it's then relaxed with its back held, which is a sudden quench.", "surface": "The slab was cut from a glass that the learned potential PET-MAD-S 1.6 quenched from the melt, and that r²SCAN+rVV10 relaxed to zero stress. Its lower part is held, and the cut bonds there are capped with H or OH. That potential chose which silanols to condense, and annealed the top, and r²SCAN+rVV10 then chose among several forms. F took the place of every silanol's OH, and one Si bears two. This is one patch of 1.5 nm² of one glass, whose sites differ from each other and from other patches'. It has strained small rings, and hollows about 5 Å deep. Its highest filled level lies at its back. All that, and any count in its name, describes the surface as it was first made. A further search with nothing added, on learned potentials and then in DFT, found a rearranged form, which is the start here. Its energy against the first, in eV a cell, is -1.61 in r²SCAN+rVV10, -1.81 in RPBE and -1.60 in rev-vdW-DF2. Back bonds broken: 3 Si–O. New ones: 3 Si–O. A real surface needn't have this form. For this impact it was repeated sideways, to 2 times the area. The cell is Si₅₈O₁₀₈F₁₂H₁₂, over 290 Å², and 10.7 Å thick. Here only 38 atoms count as its back, and the rest are free.", "known_errors": "This is one trajectory, and no yield or mean. The first collision changes smoothly with the aim and the energy, but what leaves and what damage stays can change wholly with a shift of a few tenths of an Å, as a real surface's vibrations would bring. The surface is undamaged, where one under a plasma is soon disordered. The electrons stay in their ground state, so an ion's neutralisation energy and any heating of the electrons are left out. Along the part of its path that lies no more than 1 Å outside the slab, Lindhard and Scharff's formula puts the projectile's loss to them at 0.8 eV (2% of its energy), which is only a rough guide for so slow an atom, and ignores the slab's gap, which should lessen it. The usual cells' sizes and frictions were tested with the learned potential NEP89 and a ZBL repulsion, on 780 impacts of Ar at 25 to 75 eV on 13 surfaces, against cells of about 800 to 1,500 atoms, which for the amorphous ones were wider but no deeper. The projectile's fate was the same in 97%, and the energy that it kept differed by a mean 0.4% of the impact's. Where either cell lost an atom off its top, both lost as many in about 70%. The counts of broken bonds differed by 28% of their mean. This sort of impact hasn't been checked against measurements.", "depths": "Depths count down from the host's top, which is the highest atom of its own elements in the slab at rest, outside any loose molecule, and are negative above that. Bonds are judged by distance.", "first_atoms_near_the_line_of_flight_in_r²SCAN": [{"atom": "F", "depth_Å": -0.84, "off_the_line_by_Å": 0.89, "bonded_to": "1 Si", "its_shortest_bond_Å": 1.57, "Bader_charge_e": -0.82}, {"atom": "Si", "depth_Å": 0.43, "off_the_line_by_Å": 0.1, "bonded_to": "3 O and 1 F", "its_shortest_bond_Å": 1.57, "Bader_charge_e": 3.24}, {"atom": "O", "depth_Å": 0.0, "off_the_line_by_Å": 1.64, "bonded_to": "2 Si", "its_shortest_bond_Å": 1.61, "Bader_charge_e": -1.61}, {"atom": "O", "depth_Å": 0.82, "off_the_line_by_Å": 1.48, "bonded_to": "2 Si", "its_shortest_bond_Å": 1.61, "Bader_charge_e": -1.61}], "outcome_in_r²SCAN": "The Ar is reflected, and keeps 5.66 eV (11.3% of its energy). Nothing else leaves within 311 fs. Once relaxed, atoms of the slab that have moved by over 1 Å: 1 Si, 3 O and 3 F (the deepest began 2.0 Å beneath the host's top). The furthest move is 8.97 Å. Bonds between its remaining atoms that are broken: 1 Si–F. New ones: 1 Si–O and 1 Si–F (1.69 to 1.73 Å).", "the_trajectory_in_r²SCAN": {"fs": 311, "steps": 180, "the_projectile's_greatest_depth_Å": -0.66, "its_closest_approaches_Å": {"F": 1.5, "O": 1.78, "Si": 1.54}, "falls_to_a_lower_electronic_state": ["0.03 eV at 41 fs, of which 0.03 went back into motion"], "what_came_clear": [{"what": "Ar", "through": "the top", "clear_after_fs": 78, "kinetic_energy_far_away_eV": 5.66, "degrees_from_the_normal": 69, "turned_by_degrees": 111, "cost_of_the_rest_of_its_way_when_taken_out_eV": 0.04}], "greatest_kinetic_energy_of_one_of_the_slab's_atoms_eV": {"O": {"in_the_trajectory": 7.33, "from_a_head-on_collision_of_two_free_atoms": 40.84}, "Si": {"in_the_trajectory": 6.84, "from_a_head-on_collision_of_two_free_atoms": 48.48}, "F": {"in_the_trajectory": 18.92, "from_a_head-on_collision_of_two_free_atoms": 43.68}}, "where_the_energy_is_at_the_end_eV": {"the_motion_of_all_that_left": 5.66, "the_motion_of_all_that_stayed": 12.38, "potential_energy": 17.29, "taken_up_by_friction": 15.51, "lost_in_changes_of_electronic_state": 0.0, "lost_by_the_total's_error": -0.83}, "some_steps": {"columns": ["fs", "the projectile's depth, Å", "its kinetic energy, eV", "its nearest atom, Å", "the slab's kinetic energy, eV", "the potential energy, eV"], "rows": [[0.8, -3.96, 50.01, "F 3.25", 0.0, -0.01], [5.0, -3.31, 49.89, "F 2.63", 0.0, 0.11], [9.2, -2.67, 48.37, "F 2.04", 0.03, 1.59], [13.6, -2.02, 39.47, "F 1.57", 1.46, 9.08], [18.7, -1.4, 25.36, "F 1.63", 13.82, 10.74], [24.7, -0.89, 11.44, "Si 1.54", 22.84, 15.69], [25.6, -0.84, 9.37, "Si 1.54", 24.08, 16.52], [38.6, -0.68, 4.65, "O 2.16", 29.62, 15.71], [51.2, -0.87, 5.61, "O 2.77", 25.76, 18.66], [62.7, -1.09, 5.72, "O 3.34", 24.39, 19.92], [74.7, -1.33, 5.71, "O 3.88", 23.24, 21.03], [115.9, null, null, null, 16.53, 26.67], [280.9, null, null, null, 11.89, 19.49]]}}, "the_hardest_collision": {"about": "The step with the greatest force on the projectile, before anything had left. Its potential energy counts from the slab at rest and the projectile far away, and is a single point in each method on r²SCAN's structures.", "fs": 24.7, "depth_Å": -0.89, "nearest_atom": "Si", "distance_Å": 1.54, "r²SCAN_force_eV_per_Å": 42.6, "the_projectile's_kinetic_energy_eV": 11.44, "potential_energy_eV": {"r²SCAN": 15.69, "r²SCAN+rVV10": 15.58, "PBEsol": 15.01, "RPBE": 16.12}, "the_methods'_spread": "1.11 eV, which is 2% of the impact's energy"}, "afterwards": {"about": "The slab was relaxed in r²SCAN to forces of 0.04 eV/Å, which can leave a few tenths of an eV of strain. The lasting energy is that of this slab, and of each atom or group that was taken out, relaxed and at rest, over the untouched slab's and the free projectile's. The other methods' are single points on r²SCAN's structures.", "lasting_energy_eV (negative is downhill)": {"r²SCAN": 6.25, "r²SCAN+rVV10": 6.05, "PBEsol": 5.8, "RPBE": 6.63}, "methods_on_its_sign": "they agree", "starting_places_with_no_like_atom_within_1_Å": "1 Si, 3 O and 3 F", "the_furthest_moves_of_over_1_Å": ["F from 0.50 -0.74 0.84 to 3.40 -7.15 -4.70", "O from -1.56 0.50 0.00 to -1.90 0.99 -2.81", "Si from -0.09 -0.03 -0.43 to -0.40 0.50 -2.79", "F from -3.69 2.02 0.21 to -1.69 0.87 -0.22", "O from 0.88 1.19 -0.82 to 0.60 1.68 -2.53", "F from 3.45 0.91 -0.51 to 1.77 1.14 -0.29", "O from -2.27 1.99 -1.99 to -3.14 2.63 -1.42"]}, "starting_structure": {"about": "36 atoms at and beneath the first contact, relaxed in r²SCAN. All places are in Cartesian Å, with x and y from the aim, and z from the host's top. The line of flight crosses x = y = 0 at z = -0.43.", "cell": [[11.864, 12.041, 0.0], [-12.232, 12.041, 0.0], [0.0, 0.0, 24.7]], "r²SCAN_gap_on_these_k-points_eV": 6.52, "atoms": ["F 0.50 -0.74 0.84", "F -3.69 2.02 0.21", "O -1.56 0.50 0.00", "Si -0.09 -0.03 -0.43", "F 3.45 0.91 -0.51", "Si -2.84 1.12 -0.76", "O 0.88 1.19 -0.82", "O 2.52 3.25 -1.22", "O -3.81 -0.07 -1.27", "Si 2.33 1.65 -1.35", "F -3.66 -2.64 -1.39", "O -0.21 -1.11 -1.64", "O -2.27 1.99 -1.99", "O -3.66 4.17 -2.00", "Si -3.74 -1.34 -2.26", "Si 2.75 4.45 -2.29", "O 1.31 5.00 -2.78", "Si -2.58 3.32 -2.86", "O 2.48 1.29 -2.91", "Si -0.78 -1.40 -3.13", "O -1.18 4.07 -3.13", "O -5.10 -1.45 -3.13", "O -2.39 -1.25 -3.16", "O 4.81 0.17 -3.39", "O -0.34 -2.90 -3.55", "O 3.59 3.91 -3.60", "Si 0.00 5.01 -3.73", "Si 3.38 0.58 -4.04", "O -0.12 -0.36 -4.19", "O -3.24 2.88 -4.27", "O -4.75 0.74 -4.32", "Si -0.84 -4.14 -4.48", "O 2.50 -0.69 -4.56", "Si 1.06 -0.43 -5.29", "O 1.18 0.94 -6.14", "O 0.75 -1.59 -6.35"]}, "run_times": ["r²SCAN relaxation in VASP, 2 runs (190 atoms): 3,731 to 4,796 s each on 32 vCPUs (AMD EPYC, Intel Xeon).", "single points of a free atom or molecule in VASP, in several spin states (r²SCAN) (1 atoms): 32 s on 16 vCPUs (AMD EPYC).", "a leg of a r²SCAN trajectory in VASP, 8 runs (191 atoms): 2,718 to 14,218 s each on 32 vCPUs (AMD EPYC, Intel Xeon).", "r²SCAN relaxation in VASP, after an impact (190 atoms): 9,196 s on 32 vCPUs (AMD EPYC).", "single points in VASP (r²SCAN, r²SCAN+rVV10, PBEsol, RPBE), 3 runs (190 to 191 atoms): 927 to 1,447 s each on 32 vCPUs (AMD EPYC).", "single points of a free atom or molecule in VASP, in several spin states (r²SCAN, r²SCAN+rVV10, PBEsol, RPBE) (1 atoms): 54 s on 16 vCPUs (AMD EPYC).", "r²SCAN single point in VASP, with Bader's charges by critic2 (190 atoms): 680 s on 32 vCPUs (AMD EPYC)."]}